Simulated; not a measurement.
{"formula": "AsIF8", "space_group": "C2/c", "property": "Bader charges", "method": {"name": "r²SCAN+rVV10, with Bader's analysis of the density", "program": "our DFT code", "known_error": "In our tests on over 100 crystals, our DFT code's and VASP's mean charges of an element differed by 0.01 e in the median, and by about 0.3 e at most, in perchlorates, where our DFT code's match a calculation with all the electrons."}, "notes": ["Sites are numbered by element in the order of the structure's list, and are given only where an element's atoms differ by 0.05 e or more.", "A Bader charge is not an oxidation state: in a salt it's usually smaller, and in an alloy it also counts how the atoms share the space.", "Our own script averages the atoms' charges, and gives any maximum of the density on a bond between two like atoms of a non-metal or metalloid to those atoms.", "The values leave out spin–orbit coupling.", "The remaining notes are on the crystal's structure and ground state.", "The gap of a halide in r²SCAN+rVV10 is typically 25 to 35% too narrow, by our tests."], "caution": "The crystal's structure or ground state is in some doubt; see the notes after the results.", "values": {"mean_charges_e": {"As": 3.25, "I": 1.98, "F": -0.65}, "charges_of_unlike_sites_e": {"F1": -0.68, "F2": -0.58, "F3": -0.67, "F4": -0.68}, "mean_basin_volumes_Å3": {"As": 5.1, "I": 24.0, "F": 14.9}}, "structure": {"cell": {"a": 9.085, "b": 7.93, "c": 9.9, "beta": 119.48}, "sites": [["As", "4c", 0.25, 0.25, 0], ["I", "4e", 0, 0.1034, 0.25], ["F", "8f", 0.0342, 0.234, 0.924], ["F", "8f", 0.1645, 0.2717, 0.3381], ["F", "8f", 0.2205, 0.3874, 0.8552], ["F", "8f", 0.2449, 0.0753, 0.8825]], "relaxed_in": "r²SCAN+rVV10", "starting_structure": "a guess, made by putting other elements into another crystal's structure, and relaxing or resizing it with learned potentials"}, "ground_state": {"method": "r²SCAN+rVV10", "program": "our DFT code", "energy_above_hull_meV_per_atom": 40, "magnetic_order": "none"}, "notes_on_the_results": {"notes": ["The basins leave out 5% of the cell, where the density is under 0.001 electrons per bohr³.", "The remaining notes are on the crystal's structure and ground state.", "The crystal's relaxation moved far from the starting structure."]}, "run_times": {"this_property": ["Our DFT code, r²SCAN+rVV10 single point with Bader charges (20 atoms, 128 k-points): 11 s on 16 vCPUs (AMD EPYC)."]}}